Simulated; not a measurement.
{"series": "The cleavage of hcp crystals on (0 0 0 1), with Sn on their sites, 1 in 4 cells", "what_changes": "the crystal", "about": "These values are gathered from the members' own records, and the series may have further members that aren't given here. A pair of members is compared in the methods that have both. The methods disagree on it if two put it in opposite orders, each by more than any stated margin, and it's otherwise too close to tell if one is within that margin. Signs are counted likewise. A percentage is null where the mean size is within the margin. Agreement between methods doesn't show that they're right.", "quantities": [{"quantity": "the change in the relaxed work of separation, in eV for each guest", "methods_and_checks": [{"for": ["Co"], "about": "The work of separation is the energy to part the crystal at a cut, per unit area, and so is the sum of the two new faces' energies. The rigid one moves the two sides apart with no atom relaxed, and the traction is its slope with the opening. The relaxed work's change for each guest is the guest's energy on the new face less that in the crystal, which is the segregation energy in Rice and Wang's theory of embrittlement. A negative one weakens the crystal. The number of guests is fixed, as in a fast fracture, and every cell is neutral. PBEsol relaxed a member in VASP 6.6.1 (a patched build), and any other functional is a single point on its structures, strained to its own lattice but for HSE06 and r²SCAN+rVV10. On the cases calculated so far, the main method missed its check against published measurements, most of them taken from abstracts or at second hand: against solutes' measured enthalpies of segregation to elements' surfaces, the sign was right in 63 of 69. The size was off by 85% (0.33 eV) at the median of 30, and typically 1.7 times the measured one, and the order was right in 87% of the pairs whose measurements differ by over 30%."}, {"for": ["Ru"], "about": "The work of separation is the energy to part the crystal at a cut, per unit area, and so is the sum of the two new faces' energies. The rigid one moves the two sides apart with no atom relaxed, and the traction is its slope with the opening. The relaxed work's change for each guest is the guest's energy on the new face less that in the crystal, which is the segregation energy in Rice and Wang's theory of embrittlement. A negative one weakens the crystal. The number of guests is fixed, as in a fast fracture, and every cell is neutral. r²SCAN relaxed a member in VASP 6.6.1 (a patched build), and any other functional is a single point on its structures, strained to its own lattice but for HSE06 and r²SCAN+rVV10. On the cases calculated so far, the main method missed its check against published measurements, most of them taken from abstracts or at second hand: against solutes' measured enthalpies of segregation to elements' surfaces, the sign was right in 63 of 69. The size was off by 85% (0.33 eV) at the median of 30, and typically 1.7 times the measured one, and the order was right in 87% of the pairs whose measurements differ by over 30%."}], "members": [{"member": "Co", "PBEsol": -2.19, "r2SCAN": -2.36, "RPBE": -2.09, "r2SCAN+rVV10": -2.37}, {"member": "Ru", "note": "From either of two starts, a single point for PBEsol's value kept under half the moments of the state that it repeats, so it may be another magnetic state's. r²SCAN gave the host's atoms at the faces moments of up to 0.64 μB, though the crystal isn't a magnet. It tends to overstate metals' magnetism.", "r2SCAN": -2.29, "PBEsol": -2.33, "RPBE": -2.15, "r2SCAN+rVV10": -2.31}], "agreement": {"margin": 0.03, "all methods": {"on_each_member's_sign": {"agree": 2, "disagree": 0}, "on_each_pair's_order": {"agree": 0, "disagree": 1}}, "r2SCAN against PBEsol": {"on_each_member's_sign": {"agree": 2, "disagree": 0}, "on_each_pair's_order": {"agree": 0, "disagree": 1}, "mean_difference": -0.065, "mean_absolute_difference_as_percent_of_the_mean_size": 4.6, "mean_absolute_difference_in_changes_between_members_as_percent_of_their_mean_size": 150.0}, "RPBE against PBEsol": {"on_each_member's_sign": {"agree": 2, "disagree": 0}, "on_each_pair's_order": {"agree": 1, "disagree": 0}, "mean_difference": 0.14, "mean_absolute_difference_as_percent_of_the_mean_size": 6.2, "mean_absolute_difference_in_changes_between_members_as_percent_of_their_mean_size": 57.1}, "r2SCAN+rVV10 against PBEsol": {"on_each_member's_sign": {"agree": 2, "disagree": 0}, "on_each_pair's_order": {"agree": 0, "disagree": 1}, "mean_difference": -0.08, "mean_absolute_difference_as_percent_of_the_mean_size": 4.4, "mean_absolute_difference_in_changes_between_members_as_percent_of_their_mean_size": 142.9}}}, {"quantity": "the change in the peak of the rigid traction, in per cent", "methods_and_checks": [{"for": ["Co"], "about": "The work of separation is the energy to part the crystal at a cut, per unit area, and so is the sum of the two new faces' energies. The rigid one moves the two sides apart with no atom relaxed, and the traction is its slope with the opening. The relaxed work's change for each guest is the guest's energy on the new face less that in the crystal, which is the segregation energy in Rice and Wang's theory of embrittlement. A negative one weakens the crystal. The number of guests is fixed, as in a fast fracture, and every cell is neutral. PBEsol relaxed a member in VASP 6.6.1 (a patched build), and any other functional is a single point on its structures, strained to its own lattice but for HSE06 and r²SCAN+rVV10. On the cases calculated so far, the main method missed its check against published measurements, most of them taken from abstracts or at second hand: against solutes' measured enthalpies of segregation to elements' surfaces, the sign was right in 63 of 69. The size was off by 85% (0.33 eV) at the median of 30, and typically 1.7 times the measured one, and the order was right in 87% of the pairs whose measurements differ by over 30%."}, {"for": ["Ru"], "about": "The work of separation is the energy to part the crystal at a cut, per unit area, and so is the sum of the two new faces' energies. The rigid one moves the two sides apart with no atom relaxed, and the traction is its slope with the opening. The relaxed work's change for each guest is the guest's energy on the new face less that in the crystal, which is the segregation energy in Rice and Wang's theory of embrittlement. A negative one weakens the crystal. The number of guests is fixed, as in a fast fracture, and every cell is neutral. r²SCAN relaxed a member in VASP 6.6.1 (a patched build), and any other functional is a single point on its structures, strained to its own lattice but for HSE06 and r²SCAN+rVV10. On the cases calculated so far, the main method missed its check against published measurements, most of them taken from abstracts or at second hand: against solutes' measured enthalpies of segregation to elements' surfaces, the sign was right in 63 of 69. The size was off by 85% (0.33 eV) at the median of 30, and typically 1.7 times the measured one, and the order was right in 87% of the pairs whose measurements differ by over 30%."}], "members": [{"member": "Co", "PBEsol": -17.4, "r2SCAN": -27.1, "RPBE": -21.4, "r2SCAN+rVV10": -25.6}, {"member": "Ru", "note": "From either of two starts, a single point for PBEsol's value kept under half the moments of the state that it repeats, so it may be another magnetic state's. r²SCAN gave the host's atoms at the faces moments of up to 0.64 μB, though the crystal isn't a magnet. It tends to overstate metals' magnetism.", "r2SCAN": -16.8, "PBEsol": -16.6, "RPBE": -17.7, "r2SCAN+rVV10": -16.0}], "agreement": {"margin": 1.0, "all methods": {"on_each_member's_sign": {"agree": 2, "disagree": 0}, "on_each_pair's_order": {"agree": 0, "disagree": 0, "too_close_to_tell": 1}}, "r2SCAN against PBEsol": {"on_each_member's_sign": {"agree": 2, "disagree": 0}, "on_each_pair's_order": {"agree": 0, "disagree": 0, "too_close_to_tell": 1}, "mean_difference": -4.95, "mean_absolute_difference_as_percent_of_the_mean_size": 29.1, "mean_absolute_difference_in_changes_between_members_as_percent_of_their_mean_size": null}, "RPBE against PBEsol": {"on_each_member's_sign": {"agree": 2, "disagree": 0}, "on_each_pair's_order": {"agree": 0, "disagree": 0, "too_close_to_tell": 1}, "mean_difference": -2.55, "mean_absolute_difference_as_percent_of_the_mean_size": 15.0, "mean_absolute_difference_in_changes_between_members_as_percent_of_their_mean_size": null}, "r2SCAN+rVV10 against PBEsol": {"on_each_member's_sign": {"agree": 2, "disagree": 0}, "on_each_pair's_order": {"agree": 0, "disagree": 0, "too_close_to_tell": 1}, "mean_difference": -3.8, "mean_absolute_difference_as_percent_of_the_mean_size": 25.9, "mean_absolute_difference_in_changes_between_members_as_percent_of_their_mean_size": null}}}]}